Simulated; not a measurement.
{"property": "nucleation of a metal on a surface: a small cluster, flat against heaped", "metal": "Mn", "atoms": 4, "substrate": "Ir(111)", "series": ["Mn clusters on Ir(111), by the number of atoms", "Clusters of 4 atoms on Ir(111), by the metal", "Clusters of 4 Mn atoms, by the substrate"], "slab": "The slab was cut from the bulk crystal, and its lowest 32 atoms are held. Its cell has 64 atoms.", "method": "Plane-wave PAW DFT, with a dipole correction, a 3×3 k-mesh and 0.15 eV of Gaussian smearing, from which the energies are extrapolated to none. r²SCAN+rVV10 (cutoff 570 eV) chose the structures. RPBE (420 eV) and PBEsol (420 eV) relaxed those again wherever they give a value, with no wider search. Each of these has its own lattice constant. In the DFT code each final energy had a search for lower electronic states with collinear spins, which doesn't try every magnetic order. There is no spin–orbit, zero-point or thermal term, and no vibrations were calculated. The free atom is in each method's lowest state, which needn't be the real atom's.", "search": "The learned potentials PET-MAD-S v1.6.0 and PET-OMat-S v1.0.0 (with D3) relaxed 200 random, grown and altered starts, and any that split or came within 4.3 Å of its periodic image was dropped. r²SCAN+rVV10 at 450 eV on a 2×2 k-mesh shifted off Γ began to relax 16 of their low structures, and went on with 8, of which 3 had the full settings. A potential also chose some of the relaxations' steps, but every structure here ends on DFT's own forces (at most 0.06 eV/Å, or 0.08 in the other relaxed methods).", "definitions": "A cluster is heaped if an atom sits on top of others, or stands over 1.2 Å above one and clearly further from the slab, so an upright one counts. Any other is called flat, and can be tilted, puckered or even three-dimensional. Either may be a saddle. One under which a bond of the slab has parted counts apart, as reacted. Reactions, alloying and defects weren't searched for. But for their difference, the energies are of the lower of flat and heaped, and a positive binding is a gain.", "known_errors": "This method missed our own marks against measurements. In r²SCAN+rVV10, dimers' binding on metals had a median error of 47% (0.09 eV; always guessing the measured median gives 34%), too strong in 6 of 14, with the right sign in 10 of 11 changes over 0.1 eV. Lone atoms' binding, nearly all on metals, had a median error of 26% (0.53 eV; always guessing the measured median gives 15%), too strong in 21 of 26, with the right sign in 48 of 62 changes over 0.1 eV. Whether the flat cluster of six is the lower gave the observed wetting in 50 of 59 pairs, and wrongly said 'wets' in 9 and 'does not wet' in 0, while guessing that metals alone are wetted gets 50. No nitride, silica or passivated face was among these. A search of twice the effort from another seed, on 25 random pairs of this sort, ended over 0.1 eV lower for 8 of 129 structures and as much higher for 1 (by at most 1.2 eV, or 11% of that one's binding against free atoms). It found 6 forms that the first hadn't, and missed 3. With a denser mesh (and a metal one layer thicker) or a wider sheet, the binding per atom of 12 clusters of four against free atoms moved by at most 0.09 eV (2%). Heaped less flat moved by at most 0.11 eV (10% of its mean size), but for one case whose new search missed the lowest heap, by 2.0 eV.", "energies_eV": {"heaped less flat, for the whole cluster (positive if flat is lower)": {"r²SCAN+rVV10": 2.03, "RPBE": 1.65, "PBEsol": 1.98}, "binding per atom, against lone adatoms": {"r²SCAN+rVV10": 0.01, "RPBE": 0.04, "PBEsol": 0.1}, "binding of the last atom, against a lone adatom": {"r²SCAN+rVV10": -0.06, "RPBE": 0.02, "PBEsol": 0.12}, "binding per atom, against free atoms": {"r²SCAN+rVV10": 3.96, "RPBE": 3.33, "PBEsol": 4.29}, "binding against two clusters, of 2 and 2 atoms": {"r²SCAN+rVV10": 0.16, "RPBE": 0.2, "PBEsol": 0.36}}, "agreement_on_the_sign": {"heaped less flat, for the whole cluster (positive if flat is lower)": "all 3 methods agree", "binding per atom, against lone adatoms": "too close to tell, as a value is within 0.04 eV of zero"}, "structures_in_r²SCAN+rVV10": {"surface_cell_ang": [[10.84, 0.0], [5.42, 9.39]], "flat": {"shape": "planar", "raised_atoms": 0, "distances_between_neighbours_ang": [2.83, 2.83, 2.89, 2.89, 2.92], "each_atom's_nearest_in_the_slab_ang": ["Ir 2.54, Ir 2.55, Ir 2.55", "Ir 2.53, Ir 2.53, Ir 2.60", "Ir 2.55, Ir 2.58, Ir 2.60", "Ir 2.55, Ir 2.58, Ir 2.60"], "heights_over_the_clean_slab's_highest_atom_but_H_ang": [2.03, 2.03, 2.08, 2.08], "largest_move_of_a_slab_atom_but_H_ang": 0.09, "bader_charge_e": 2.42, "atoms'_Hirshfeld_moments_muB": [4.3, 4.3, -4.3, -4.3], "moment_of_the_cell_muB": -0.2, "work_function_eV": 4.1, "binding_within_the_cluster_lifted_off_and_frozen_eV": 3.27, "binding_of_that_frozen_cluster_to_the_slab_eV": 12.57, "distance_to_its_periodic_image_ang": 7.0, "atoms_from_its_middle_ang": ["Mn 2.11 1.22 -0.02", "Mn -2.14 -1.24 -0.03", "Mn 0.74 -1.26 0.02", "Mn -0.72 1.27 0.02"], "nearest_slab_atoms_ang": ["Ir -2.01 -2.79 -2.02", "Ir -3.42 -0.35 -2.02", "Ir 3.47 2.00 -2.02", "Ir -2.05 2.01 -2.01", "Ir 0.72 -2.78 -2.01", "Ir 2.11 -0.40 -1.99", "Ir 0.71 2.03 -1.99", "Ir -0.66 -0.38 -1.98"]}, "heaped": {"shape": "three-dimensional", "raised_atoms": 1, "distances_between_neighbours_ang": [2.65, 2.65, 2.66, 3.03, 3.04, 3.04], "each_atom's_nearest_in_the_slab_ang": ["Ir 2.50, Ir 2.61, Ir 2.61", "Ir 2.50, Ir 2.61, Ir 2.61", "Ir 2.50, Ir 2.61, Ir 2.61", "Ir 4.30"], "heights_over_the_clean_slab's_highest_atom_but_H_ang": [2.07, 2.07, 2.07, 4.06], "largest_move_of_a_slab_atom_but_H_ang": 0.09, "bader_charge_e": 1.95, "atoms'_Hirshfeld_moments_muB": [4.4, 4.4, 4.4, -4.2], "moment_of_the_cell_muB": 8.7, "work_function_eV": 3.7, "binding_within_the_cluster_lifted_off_and_frozen_eV": 4.0, "binding_of_that_frozen_cluster_to_the_slab_eV": 9.81, "distance_to_its_periodic_image_ang": 7.8, "atoms_from_its_middle_ang": ["Mn 1.52 0.88 -0.50", "Mn -1.52 0.88 -0.50", "Mn 0.00 -1.75 -0.50", "Mn 0.00 0.00 1.49"], "nearest_slab_atoms_ang": ["Ir -2.76 1.60 -2.54", "Ir 0.00 -3.19 -2.54", "Ir 2.76 1.59 -2.54", "Ir 1.40 -0.81 -2.49", "Ir 0.00 1.62 -2.49", "Ir -1.40 -0.81 -2.49"]}}, "lone_adatom": {"binding_against_the_free_atom_eV": {"r²SCAN+rVV10": 3.95, "RPBE": 3.29, "PBEsol": 4.2}, "in_r²SCAN+rVV10": {"each_atom's_nearest_in_the_slab_ang": ["Ir 2.53, Ir 2.53, Ir 2.53"], "heights_over_the_clean_slab's_highest_atom_but_H_ang": [1.97], "largest_move_of_a_slab_atom_but_H_ang": 0.07, "bader_charge_e": 0.83, "atoms'_Hirshfeld_moments_muB": [4.4], "moment_of_the_cell_muB": 4.0, "work_function_eV": 4.69}}, "free_atom's_unpaired_electrons": {"r²SCAN+rVV10": 5.0, "RPBE": 5.0, "PBEsol": 5.0}, "clean_slab_in_r²SCAN+rVV10": {"work_function_eV": 5.57}, "other_runs": "Those of the lone adatom, the clean slab and the other references are in this pair's record of two atoms, and each smaller cluster's in its own.", "run_times": ["search for a cluster's structures on the learned potential PET-MAD-S v1.6.0 (68 atoms): 345 s on 8 vCPUs (Intel Xeon).", "search for a cluster's structures on the learned potential PET-OMat-S v1.0.0 (68 atoms): 176 s on 8 vCPUs (Intel Xeon).", "r²SCAN+rVV10 points of a first look at a cluster (first steps chosen on PET-MAD-S v1.6.0, corrected to them), in the DFT code, 6 runs (68 atoms): 24 to 29 s each on one H100.", "r²SCAN+rVV10 points of a first look at a cluster (first steps chosen on PET-OMat-S v1.0.0, corrected to them), in the DFT code, 10 runs (68 atoms): 20 to 24 s each on one H100.", "r²SCAN+rVV10 points that relax a cluster (first steps chosen on PET-MAD-S v1.6.0, corrected to them), in the DFT code, 3 runs (68 atoms): 27 to 28 s each on one H100.", "r²SCAN+rVV10 points that relax a cluster, with the search for lower states (first steps chosen on PET-OMat-S v1.0.0, corrected to them), in the DFT code, 3 runs (68 atoms): 60 to 70 s each on one H100.", "RPBE points that relax a cluster, with the search for lower states (first steps chosen on PET-OMat-S v1.0.0, corrected to them), in the DFT code, 2 runs (68 atoms): 40 to 44 s each on one H100.", "PBEsol points that relax a cluster, with the search for lower states (first steps chosen on PET-OMat-S v1.0.0, corrected to them), in the DFT code, 2 runs (68 atoms): 38 to 54 s each on one H100.", "r²SCAN+rVV10 single points of a cluster lifted off its slab, with the search for lower states, in the DFT code, 2 runs (4 atoms): 11 to 16 s each on one H100."]}